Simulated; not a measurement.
{"series": "added HX (1.5 per nm², or 2/9 for each (1×1) cell of the unreconstructed face), on bare α-MoO₃(010)", "what_changes": "the halogen X", "about": "These values are gathered from the members' own records, and the series may have further members that aren't given here. A pair of members is compared in the methods that have both. The methods disagree on it if two put it in opposite orders, each by more than any stated margin, and it's otherwise too close to tell if one is within that margin. Signs are counted likewise. A percentage is null where the mean size is within the margin. Agreement between methods doesn't show that they're right.", "quantities": [{"quantity": "the mean energy of HX(g) → HX(surface, split or whole), in eV", "methods_and_checks": ["r²SCAN+rVV10, on the lowest structures that a search on learned potentials and DFT's relaxations found. A mean or a change counts from the starting surface. RPBE, rev-vdW-DF2 and HSE06 are single points on the r²SCAN+rVV10 structures and lattice, and of those only rev-vdW-DF2 has dispersion. The cell keeps the untreated lattice, so a modified layer can be strained. Energies have no zero-point, thermal or spin–orbit terms, and none is a barrier. These values haven't been checked against measurements."], "members": [{"member": "F", "note": "The added atoms lie on the surface, and break none of its back bonds. Still whole: 2 of the 2 HF.", "r²SCAN+rVV10": -0.38, "RPBE": -0.01, "rev-vdW-DF2": -0.29, "HSE06": -0.18}, {"member": "Cl", "note": "The added atoms lie on the surface, and break none of its back bonds. Still whole: 2 of the 2 HCl.", "r²SCAN+rVV10": -0.23, "RPBE": 0.12, "rev-vdW-DF2": -0.18, "HSE06": -0.01}, {"member": "Br", "note": "The added atoms lie on the surface, and break none of its back bonds. Still whole: 2 of the 2 HBr.", "r²SCAN+rVV10": -0.22, "RPBE": 0.13, "rev-vdW-DF2": -0.18, "HSE06": 0.0}], "agreement": {"margin": 0.03, "all methods": {"on_each_member's_sign": {"agree": 0, "disagree": 2, "too_close_to_tell": 1}, "on_each_pair's_order": {"agree": 2, "disagree": 0, "too_close_to_tell": 1}}, "RPBE against r²SCAN+rVV10": {"on_each_member's_sign": {"agree": 0, "disagree": 2, "too_close_to_tell": 1}, "on_each_pair's_order": {"agree": 2, "disagree": 0, "too_close_to_tell": 1}, "mean_difference": 0.357, "mean_absolute_difference_as_percent_of_the_mean_size": 128.9, "mean_absolute_difference_in_changes_between_members_as_percent_of_their_mean_size": 12.5}, "rev-vdW-DF2 against r²SCAN+rVV10": {"on_each_member's_sign": {"agree": 3, "disagree": 0}, "on_each_pair's_order": {"agree": 2, "disagree": 0, "too_close_to_tell": 1}, "mean_difference": 0.06, "mean_absolute_difference_as_percent_of_the_mean_size": 21.7, "mean_absolute_difference_in_changes_between_members_as_percent_of_their_mean_size": 31.3}, "HSE06 against r²SCAN+rVV10": {"on_each_member's_sign": {"agree": 1, "disagree": 0, "too_close_to_tell": 2}, "on_each_pair's_order": {"agree": 2, "disagree": 0, "too_close_to_tell": 1}, "mean_difference": 0.213, "mean_absolute_difference_as_percent_of_the_mean_size": 77.1, "mean_absolute_difference_in_changes_between_members_as_percent_of_their_mean_size": 12.5}}}, {"quantity": "the rise of the vacuum level over the slab's inside, in eV", "methods_and_checks": ["r²SCAN+rVV10, on the lowest structures that a search on learned potentials and DFT's relaxations found. A mean or a change counts from the starting surface. RPBE, rev-vdW-DF2 and HSE06 are single points on the r²SCAN+rVV10 structures and lattice, and of those only rev-vdW-DF2 has dispersion. The cell keeps the untreated lattice, so a modified layer can be strained. Energies have no zero-point, thermal or spin–orbit terms, and none is a barrier. These values haven't been checked against measurements."], "members": [{"member": "F", "r²SCAN+rVV10": 0.0, "RPBE": 0.0, "rev-vdW-DF2": 0.0, "HSE06": 0.0}, {"member": "Cl", "r²SCAN+rVV10": 0.0, "RPBE": 0.0, "rev-vdW-DF2": -0.01, "HSE06": 0.01}, {"member": "Br", "r²SCAN+rVV10": -0.02, "RPBE": -0.02, "rev-vdW-DF2": -0.04, "HSE06": 0.01}], "agreement": {"margin": 0.03, "all methods": {"on_each_member's_sign": {"agree": 0, "disagree": 0, "too_close_to_tell": 3}, "on_each_pair's_order": {"agree": 0, "disagree": 0, "too_close_to_tell": 3}}, "RPBE against r²SCAN+rVV10": {"on_each_member's_sign": {"agree": 0, "disagree": 0, "too_close_to_tell": 3}, "on_each_pair's_order": {"agree": 0, "disagree": 0, "too_close_to_tell": 3}, "mean_difference": 0.0, "mean_absolute_difference_as_percent_of_the_mean_size": null, "mean_absolute_difference_in_changes_between_members_as_percent_of_their_mean_size": null}, "rev-vdW-DF2 against r²SCAN+rVV10": {"on_each_member's_sign": {"agree": 0, "disagree": 0, "too_close_to_tell": 3}, "on_each_pair's_order": {"agree": 0, "disagree": 0, "too_close_to_tell": 3}, "mean_difference": -0.01, "mean_absolute_difference_as_percent_of_the_mean_size": null, "mean_absolute_difference_in_changes_between_members_as_percent_of_their_mean_size": null}, "HSE06 against r²SCAN+rVV10": {"on_each_member's_sign": {"agree": 0, "disagree": 0, "too_close_to_tell": 3}, "on_each_pair's_order": {"agree": 0, "disagree": 0, "too_close_to_tell": 3}, "mean_difference": 0.0133, "mean_absolute_difference_as_percent_of_the_mean_size": null, "mean_absolute_difference_in_changes_between_members_as_percent_of_their_mean_size": null}}}, {"quantity": "the energy to take off H₂O(g), in eV", "methods_and_checks": ["r²SCAN+rVV10. Each value is one local removal from the lowest structure that a search found, with ligands from within 5 Å. What stays behind was only relaxed, so a value is an upper bound, and can jump by several eV between members with the atom that was within reach and how well its hole heals. All the methods share those structures, so their agreement doesn't make such a jump a trend in etching. None has been checked against a measurement. RPBE, rev-vdW-DF2 and HSE06 are single points on the r²SCAN+rVV10 structures and lattice, and of those only rev-vdW-DF2 has dispersion. The cell keeps the untreated lattice, so a modified layer can be strained. Energies have no zero-point, thermal or spin–orbit terms, and none is a barrier."], "members": [{"member": "F", "note": "Bonds cut: 1 Mo–O and 2 F–H. It had none of its 2 ligands, and took 2 from other atoms. With the rest in its lowest known form it would be 0.75 eV in r²SCAN+rVV10.", "r²SCAN+rVV10": 1.56, "RPBE": 1.1, "rev-vdW-DF2": 1.47, "HSE06": 1.54}, {"member": "Cl", "note": "Bonds cut: 1 Mo–O and 2 Cl–H. It had none of its 2 ligands, and took 2 from other atoms.", "r²SCAN+rVV10": 1.05, "RPBE": 1.24, "rev-vdW-DF2": 0.99, "HSE06": 1.17}, {"member": "Br", "note": "Bonds cut: 1 Mo–O and 2 Br–H. It had none of its 2 ligands, and took 2 from other atoms.", "r²SCAN+rVV10": 0.98, "RPBE": 1.23, "rev-vdW-DF2": 0.93, "HSE06": 1.12}], "agreement": {"margin": 0.03, "all methods": {"on_each_member's_sign": {"agree": 3, "disagree": 0}, "on_each_pair's_order": {"agree": 0, "disagree": 2, "too_close_to_tell": 1}}, "RPBE against r²SCAN+rVV10": {"on_each_member's_sign": {"agree": 3, "disagree": 0}, "on_each_pair's_order": {"agree": 0, "disagree": 2, "too_close_to_tell": 1}, "mean_difference": -0.00667, "mean_absolute_difference_as_percent_of_the_mean_size": 25.1, "mean_absolute_difference_in_changes_between_members_as_percent_of_their_mean_size": 122.4}, "rev-vdW-DF2 against r²SCAN+rVV10": {"on_each_member's_sign": {"agree": 3, "disagree": 0}, "on_each_pair's_order": {"agree": 3, "disagree": 0}, "mean_difference": -0.0667, "mean_absolute_difference_as_percent_of_the_mean_size": 5.6, "mean_absolute_difference_in_changes_between_members_as_percent_of_their_mean_size": 6.9}, "HSE06 against r²SCAN+rVV10": {"on_each_member's_sign": {"agree": 3, "disagree": 0}, "on_each_pair's_order": {"agree": 3, "disagree": 0}, "mean_difference": 0.08, "mean_absolute_difference_as_percent_of_the_mean_size": 7.8, "mean_absolute_difference_in_changes_between_members_as_percent_of_their_mean_size": 27.6}}}]}